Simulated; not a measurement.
{"formula": "Na7Ta(SO4)6", "space_group": "R-3", "property": "orbital make-up of the electronic states", "method": {"name": "r²SCAN, with Löwdin's projections of the states", "program": "our DFT code", "known_error": "In our tests on 61 crystals, our DFT code and VASP agreed within 0.05 eV on a centre and 1 point on a share nine times in ten, but another choice of orbitals often changes a share by 10 to 60% of itself, and typically moves a centre by 0.1 eV, or by 0.3 for an early metal's d and 0.7 for a metal's p."}, "notes": ["Our DFT code projects the states on free atoms' orbitals, made orthogonal by Löwdin's method, and our own script averages over energy, so counts and shares are approximate.", "A shell's centre is the mean energy of the middle 80% of its filled states, over all its element's atoms, and its marks are the means around their 10% and 90% points. Its count includes its share of the bonds, so a formally empty shell has one too.", "What a shell has below the lowest energy that is counted, as in the 2s bands of N, O and F, is left out, so its count can be short.", "Energies are from the valence-band top, and states are counted down to −12 eV. A shell may have gaps between its marks, so its centre is a mean and needn't be a level. Weight in a distant band can pull a mark far out, and the centre too.", "The shares of the highest filled and the lowest empty state are means over any states that are degenerate with them. Those within 0.3 eV can differ, since a flatter band nearby can outweigh that state.", "The rest of the states lies in shells that aren't named, such as most elements' outer s, or in no orbital, as between the atoms. Most metals' empty p shells aren't projected on, so their neighbours' counts and shares take in part of that weight.", "These states are calculated without spin–orbit coupling, which would split Ta 5d.", "The remaining notes are on the crystal's structure and ground state.", "In a wide-gap oxide of Ti, V, Nb, Ta, Mo or W, the gap in r²SCAN is typically 0 to 15% below the measured edge of absorption, by our tests.", "With spin–orbit coupling a gap in r²SCAN is usually too narrow, so it needn't be nearer the real one than the gap without."], "structure": {"cell": {"a": 13.948, "c": 8.846}, "sites": [["Na", "3a", 0, 0, 0], ["Na", "18f", 0.0581, 0.2773, 0.121], ["Ta", "3b", 0, 0, 0.5], ["S", "18f", 0.0266, 0.1991, 0.7343], ["O", "18f", 0.0134, 0.8487, 0.1152], ["O", "18f", 0.0156, 0.7291, 0.3132], ["O", "18f", 0.0294, 0.9019, 0.3747], ["O", "18f", 0.0855, 0.5646, 0.3843]], "relaxed_in": "r²SCAN", "starting_structure": "a guess, made by putting other elements into another crystal's structure, and relaxing or resizing it with learned potentials"}, "values": {"filled_shells": {"Ta 5d": {"electrons_per_atom": 2.4, "centre_eV": -4.98, "lower_mark_eV": -9.5, "upper_mark_eV": -1.1}, "S 3p": {"electrons_per_atom": 1.2, "centre_eV": -5.78, "lower_mark_eV": -7.6, "upper_mark_eV": -3.3}, "O 2p": {"electrons_per_atom": 4.9, "centre_eV": -2.62, "lower_mark_eV": -6.5, "upper_mark_eV": -0.2}}, "shares_within_0.3_eV_of_the_valence_band_top_percent": {"O 2p": 99, "the rest": 1}, "shares_within_0.3_eV_of_the_conduction_band_bottom_percent": {"Ta 5d": 69, "O 2p": 20, "S 3p": 3, "the rest": 8}, "shares_of_the_highest_filled_state_percent": {"O 2p": 99, "the rest": 1}, "shares_of_the_lowest_empty_state_percent": {"Ta 5d": 69, "O 2p": 20, "S 3p": 3, "the rest": 9}}, "ground_state": {"method": "r²SCAN", "program": "our DFT code", "energy_above_hull_meV_per_atom": 0, "magnetic_order": "none"}, "run_times": {"this_property": ["Our DFT code, r²SCAN single point with density of states (38 atoms, 4×4×4 k-mesh, 8×8×8 k-mesh for the density of states): 1.7 min on 16 vCPUs (Intel Xeon)."]}}